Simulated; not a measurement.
{"title": "Ti dissolved in TaB₂", "series": ["Guests in TaB₂, between the sites", "Guests in TaB₂, on the Ta site", "Ti in conducting borides, oxides and phosphides, between the sites", "Ti in conducting borides, oxides and phosphides, on a metal's site"], "method": "Plane-wave PAW DFT in our DFT code, in a neutral periodic cell of the ideal crystal, of fixed size, at 0 K, with no zero-point energy or spin–orbit coupling. The learned potential PET-OMat-S 1.0 proposed starting structures, and gives none of the values. r²SCAN relaxed them with quicker settings: a 2×2×2 k-mesh, a smearing of 0.2 eV, coarser grids, larger cores for a host's late metals, and plane waves that fade out around 390 eV. r²SCAN's energies are single points at those structures, on a 6×6×5 mesh (interpolated from a coarser one) with that cutoff at 390 eV and a search for lower electronic and magnetic states, and are extrapolated from a smearing of 0.1 eV to none. PBEsol, RPBE and optB86b-vdW gave single points on the coarse mesh, with spin only where r²SCAN has moments and with those structures stretched to each one's own lattice, and take r²SCAN's correction for the mesh. Tantalum has 13 valence electrons.", "definitions": "A solution energy is that of putting one guest atom in the crystal, and is positive where that costs energy. The guest comes from hexagonal close-packed Ti. A removed host atom joins its own pure element (body-centred cubic Ta; α-rhombohedral B), so energies for different sites aren't for one equilibrium. A relaxation volume is by how much the defect would swell the crystal at a fixed shape (which the bulk modulus also assumes), from the cell's pressure. The strain energy is roughly what that swelling would take off the solution energy, and hasn't been taken off.", "known_errors": "These solution energies haven't been checked against measurements. In tests, a final mesh 1.6 times as dense moved 9 solution energies by 0.03 eV on average (0.9% of their size, and 0.06 eV at most). Cells of twice the size moved 15 solution energies by 0.05 eV on average (1.4% of their size, and 0.19 eV at most). VASP in our DFT code's place moved 9 solution energies by 0.01 eV on average (0.3% of their size, and 0.03 eV at most).", "host": {"name": "TaB₂", "structure": "AlB₂ type", "space_group": "P6/mmm (191)", "r²SCAN lattice constants, Å": [3.09, 3.09, 3.304], "r²SCAN bulk modulus, GPa": 315, "supercell": "192 sites, at least 12.36 Å from their images", "formation energy, eV per atom": {"r²SCAN": -0.68, "PBEsol": -0.71, "RPBE": -0.63, "optB86b-vdW": -0.66}, "r²SCAN mean Bader charges, e": {"Ta": 1.53, "B": -0.76}}, "sites": {"on the Ta site": {"solution energy, eV": {"against pure Ta": {"r²SCAN": -1.68, "PBEsol": -1.59, "RPBE": -1.55, "optB86b-vdW": -1.65}}, "agreement": "r²SCAN, PBEsol, RPBE and optB86b-vdW put it from -1.68 to -1.55 eV, a spread of 8% of r²SCAN's value.", "in r²SCAN": {"guest's nearest atoms' distances, Å": {"B": [2.41, 2.41, 2.41, 2.41, 2.41, 2.41, 2.41, 2.41, 2.41, 2.41, 2.41, 2.41], "Ta": [3.09, 3.09, 3.09, 3.09, 3.09, 3.09]}, "guest's Bader charge, e": 1.49, "guest's Bader volume, Å³": 8.4, "guest's moment, μB": 0.0, "relaxation volume, Å³": -1.7, "those distances in the perfect crystal, Å": {"B": [2.43, 2.43, 2.43, 2.43, 2.43, 2.43, 2.43, 2.43, 2.43, 2.43, 2.43, 2.43], "Ta": [3.09, 3.09, 3.09, 3.09, 3.09, 3.09]}, "guest's distance from the site, Å": 0.0, "largest move of a host atom, Å": 0.02, "strain energy of the fixed cell, eV": 0.0, "atoms around the guest (x y z from it, Å)": "B 0.00 1.77 1.63; B 0.00 -1.77 1.63; B 1.54 0.89 1.63; B 1.54 -0.89 1.63; B -1.54 0.89 1.63; B -1.54 -0.89 1.63; B 0.00 1.77 -1.63; B 0.00 -1.77 -1.63; B -1.54 0.89 -1.63; B 1.54 0.89 -1.63; B -1.54 -0.89 -1.63; B 1.54 -0.89 -1.63; Ta -3.09 0.00 0.00; Ta -1.54 2.67 0.00; Ta -1.54 -2.67 0.00; Ta 1.54 -2.67 0.00; Ta 1.54 2.67 0.00; Ta 3.09 0.00 0.00; Ta 0.00 0.00 3.30; Ta 0.00 0.00 -3.30"}}, "added, as an interstitial": {"solution energy, eV": {"r²SCAN": 9.26, "PBEsol": 9.32, "RPBE": 8.84, "optB86b-vdW": 8.92}, "agreement": "r²SCAN, PBEsol, RPBE and optB86b-vdW put it from 8.84 to 9.32 eV, a spread of 5% of r²SCAN's value.", "in r²SCAN": {"form": "The guest is on a site of B, 0.15 Å from its centre. Empty or shared site: B (1.6 Å from the guest). An atom of B (2.0 Å from the guest) lies off the sites, 1.58 Å from an atom of B. An atom of B (2.0 Å from the guest) lies off the sites, 1.58 Å from an atom of B.", "guest's nearest atoms' distances, Å": {"B": [1.99, 1.99, 2.05, 2.06]}, "guest's Bader charge, e": 0.93, "guest's Bader volume, Å³": 8.3, "guest's moment, μB": 0.0, "relaxation volume, Å³": 25.3, "atoms around the guest (x y z from it, Å)": "B 0.02 1.83 -0.79; B 0.02 1.83 0.79; B -1.67 -1.18 0.00; B 1.70 -1.16 0.00; Ta -1.61 0.76 -1.90; Ta -1.61 0.76 1.90; Ta 1.66 0.75 1.89; Ta 1.66 0.75 -1.89; Ta 0.02 -1.98 -1.72; Ta 0.02 -1.98 1.72; B -1.40 2.48 0.00; B 1.44 2.49 0.00; B -3.06 -0.15 0.00; B 3.11 -0.15 0.00; B -1.56 -2.88 0.00; B 1.60 -2.87 0.00; B 0.02 -0.15 -3.35; B 0.02 -0.15 3.35; B -3.00 1.62 0.00; B 3.05 1.62 0.00", "strain energy of the fixed cell, eV": 0.36}}}, "notes_on_the_results": {"doubts": ["In r²SCAN this ideal crystal would gain by forming vacancies at any chemical potentials, so a real one probably differs from it, and nothing is given for an equilibrium."]}, "run_times": ["r²SCAN relaxation of the perfect supercell, in our DFT code (192 atoms): 106 s on 16 vCPUs (AMD EPYC).", "r²SCAN single points at the full cutoff, on the fine mesh with a search for lower electronic states, and on the coarse mesh, in our DFT code (192 atoms): 793 s on 16 vCPUs (AMD EPYC).", "single points in PBEsol, RPBE, optB86b-vdW, in our DFT code (192 atoms): 202 s on 8 vCPUs (AMD EPYC).", "relaxations of a reference crystal or molecule in each functional, in our DFT code, 8 runs (1 to 36 atoms): 5 to 49 s each on 8 vCPUs (AMD EPYC).", "a search for single sites' forms with the learned potential PET-OMat-S 1.0, which only proposes structures (192 atoms): 124 s on 4 vCPUs (AMD EPYC).", "r²SCAN relaxations of one site, in our DFT code (192 atoms): 254 s on 8 vCPUs (AMD EPYC).", "r²SCAN single points at the full cutoff, on the fine mesh with a search for lower electronic states, and on the coarse mesh, in our DFT code, 7 runs (192 to 193 atoms): 33 to 44 s each on one H100.", "single points in PBEsol, RPBE, optB86b-vdW, in our DFT code, 2 runs (192 to 193 atoms): 15 to 51 s each on one H100.", "a search for forms and paths with the learned potential PET-OMat-S 1.0, which only proposes structures (193 atoms): 1,902 s on 8 vCPUs (Intel Xeon).", "a stretch of the search for the lowest path, which is many r²SCAN relaxations and elastic bands, in our DFT code (193 atoms): 784 s on one H100.", "single points in HSE06, in our DFT code (193 atoms): 66 s on one H100."]}